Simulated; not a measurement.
{"material": "R-3c TeO₃(10-11) on Pmc2₁ AlGaN₂(010) [wurtzite (10-10)]", "family": "junctions of semiconductors and insulators", "design": {"substrate": "AlGaN2", "film": "TeO3", "fit": 1}, "method": "One abrupt interface between two stoichiometric slabs in vacuum, at 0 K, with the film strained to the substrate. Indices are on the axes of each space group's standard setting. Each crystal was relaxed beforehand in r²SCAN+rVV10 in VASP. The learned potential PET-MAD ranked its faces and endings, and with D3 chose the arrangement, and but for magnetic metals and some other magnets set the film's thinning and inner displacements and each slab's far face, which DFT holds as they are. r²SCAN+rVV10 in our DFT code (PAW, 480 eV, dipole correction) relaxed up to 6 Å on each side of the interface, and the same atoms of each slab alone, for up to three pairs of endings. The values are those of the pair with the highest work of separation less the cost of its two cuts, which is the potential's less what the bare slabs gain in DFT. Band edges are those of the unstrained bulk crystals in HSE06, plus any spin–orbit shift from r²SCAN in VASP, lined up by the atoms' potentials in each slab's middle, and followed to the interface along any field there.", "check_against_measurements": {"summary": "The valence offsets were compared with published measurements on 103 pairs, whatever face was measured, and the conduction offsets on 40, many of them derived from measured gaps. They were 0.91 and 0.93 eV off (root mean square). Half of the valence offsets were within 0.38 eV, but 19 missed by over 1 eV, and the worst by 3.9 eV. Sorted afterwards, those with a face that is said to be made neutral by a partly filled plane, or with a warning of a field, did no better than predicting no change, and those with a gap of over 6 eV were about 1.2 eV off. The work and the dipole are unchecked. About a fifth of the library was added after this comparison: most of its magnets, ordered alloys and semimetals, every crystal of over 24 atoms, and those with Pr, Nd or a noble gas.", "properties": {"valence offset": {"bar": "missed, with a mean error in a change of 0.92 eV, against a bar of 0.35 and 1.76 for predicting no change", "least_change_taken_as_resolved": "0.95 eV"}, "conduction offset": {"bar": "missed, with a mean error in a change of 0.70 eV, against a bar of 0.35 and 1.42 for predicting no change", "least_change_taken_as_resolved": "0.95 eV"}}}, "known_limit": "Our DFT code often warns that a k-mesh, which is shifted off Γ, lacks the crystal's symmetry. For 107 bulk crystals with that warning, the HSE06 gaps were within 0.1 eV of VASP's. Its effect on the slabs is untested.", "warnings": ["Under this face, AlGaN₂'s ordered cell has planes with unlike shares of Ga and Al, where a random alloy's are alike. So its bare levels and the values belong to this ordering and ending, and needn't be the alloy's.", "AlGaN₂ is a small ordered cell, which stands for a crystal whose mixed atoms are usually disordered. Its gap and band edges may differ from a random one's by a few tenths of an eV.", "Nothing tests how far the two crystals would react in time, or whether this interface could be grown. Other faces, endings or oxygen contents can give very different values."], "caution": "Some of these results are doubtful; see the notes after them.", "substrate": {"formula": "AlGaN2", "space_group": "Pmc2_1", "lattice_lengths_A": [3.141, 5.435, 5.088], "face": "(010)", "cells_in_the_ending": 1, "outer_planes_before_relaxing": "GaN, AlN at 0.9 Å, AlN at 2.7 Å", "on_the_relaxed_bare_face": "each element's outermost atom lies at a depth of 0.0 Å for N, 0.2 Å for Ga and 0.8 Å for Al", "hse06_gap_eV": 4.39, "r2scan_rvv10_gap_without_spin_orbit_coupling_eV": 3.55, "spin_orbit_coupling_included": true, "bare_ionisation_energy_eV": 6.84, "bare_electron_affinity_eV": 2.45}, "film": {"formula": "TeO3", "space_group": "R-3c", "lattice_lengths_A": [4.883, 4.883, 13.041], "face": "(10-11)", "cells_in_the_ending": 2, "outer_planes_before_relaxing": "O, O₂ at 0.6 Å, Te₂ at 1.0 Å, O₂ at 1.4 Å", "on_the_relaxed_bare_face": "each element's outermost atom lies at a depth of 0.0 Å for O and 1.6 Å for Te", "note": "The lattice lengths are the unstrained crystal's, and the bare levels the strained film's.", "hse06_gap_eV": 3.15, "r2scan_rvv10_gap_without_spin_orbit_coupling_eV": 2.13, "spin_orbit_coupling_included": true, "bare_ionisation_energy_eV": 11.0, "bare_electron_affinity_eV": 7.85}, "fit": "2 cells of TeO₃(10-11) on 3 of AlGaN₂(010), with [1-210] along [001], in 47.9 Å² and 168 atoms; the film is strained by +4.2% and +3.1% in the plane and −3.2% along its normal", "values": {"valence_offset_eV": -1.19, "conduction_offset_eV": -2.43, "work_of_separation_J_per_m2": 2.11, "shortest_distance_across_A": 1.48, "interface_dipole_eV": 2.97, "alignment": "staggered (type II), with the lower conduction edge in TeO₃ and the higher valence edge in AlGaN₂"}, "standard_errors": {}, "definitions": {"valence_offset_eV": "The film's valence edge less the substrate's.", "conduction_offset_eV": "The film's conduction edge less the substrate's.", "work_of_separation_J_per_m2": "The energy to part the interface into two relaxed slabs, with the film still strained.", "shortest_distance_across_A": "The shortest distance between an atom of the substrate and one of the film.", "interface_dipole_eV": "How far joining raises the film's levels against the substrate's, from where a common vacuum level puts them."}, "search": ["the learned potential PET-MAD, with D3's dispersion, relaxed 32 placings, and has a work of separation of 2.19 J/m² for this one", "AlGaN₂ ends, before relaxing and in one cell of its face, in GaN, AlN at 0.9 Å, AlN at 2.7 Å", "TeO₃(10-11) is made neutral by a partly filled outer plane, and ends, before relaxing and in 2 cells of its face, in O, O₂ at 0.6 Å, Te₂ at 1.0 Å, O₂ at 1.4 Å", "AlGaN₂'s indices are on its ordered cell's axes, and its (010) is the (10-10) face of its parent wurtzite"], "other_endings": [], "bonding": "shortest distance across 1.48 Å (O–N, the film's atom first); contacts within 1.17 times their covalent radii and 0.7 Å of both atoms' shortest: O–N 2.1 per nm² at 1.48 Å, O–Ga 4.2 per nm² at 1.86 Å", "structure": {"cell_A": [[0.0, 5.088, 0.0], [-9.424, 0.0, 0.0], [0.0, 0.0, 53.76]], "symbols": "Ga N Al N N Al N Ga Ga N Al N N Al N Ga Ga N Al N N Al N Ga Ga N Al N N Al N Ga Ga N Al N N Al N Ga Ga N Al N N Al N Ga Ga N Al N N Al N Ga Ga N Al N N Al N Ga Ga N Al N N Al N Ga Ga N Al N N Al N Ga Ga N Al N N Al N Ga Ga N Al N N Al N Ga O O O Te Te O O O O O O Te Te O O O O O O Te Te O O O O O O Te Te O O O O O O Te Te O O O O O O Te Te O O O O O O Te Te O O O O O O Te Te O O O O O O Te Te O O O", "substrate_atoms": 96, "positions_from_the_learned_potential_A": [[-6.28, 0.17, 7.42], [-6.28, 1.96, 7.21], [-4.71, 2.53, 7.97], [-4.71, 4.42, 8.08], [-4.71, 1.89, 9.82], [-4.71, 0.01, 9.9], [-6.28, 4.5, 10.72], [-6.28, 2.53, 10.74], [-6.28, 0.0, 12.58], [-6.28, 1.96, 12.61], [-4.71, 2.54, 13.48], [-4.71, 4.43, 13.52], [-4.71, 1.89, 15.25], [-4.71, 0.0, 15.29], [-6.28, 4.51, 16.16], [-6.28, 2.55, 16.19], [-6.28, 0.0, 18.02], [-6.28, 1.96, 18.05], [-4.71, 2.54, 18.92], [-4.71, 4.43, 18.96], [-4.71, 1.89, 20.68], [-4.71, 0.0, 20.72], [-6.28, 4.51, 21.59], [-6.28, 2.55, 21.62], [-6.29, 0.0, 23.45], [-6.28, 1.96, 23.47], [-4.74, 2.57, 24.34], [-4.7, 4.46, 24.35], [-4.75, 1.95, 26.16], [-4.63, 0.05, 26.11], [-6.22, 4.59, 26.88], [-6.42, 2.45, 27.18], [-3.14, 0.17, 7.42], [-3.14, 1.96, 7.21], [-1.57, 2.53, 7.97], [-1.57, 4.42, 8.08], [-1.57, 1.89, 9.82], [-1.57, 0.01, 9.9], [-3.14, 4.5, 10.72], [-3.14, 2.53, 10.74], [-3.14, 0.0, 12.58], [-3.14, 1.96, 12.61], [-1.57, 2.54, 13.48], [-1.57, 4.43, 13.52], [-1.57, 1.89, 15.25], [-1.57, 0.0, 15.29], [-3.14, 4.51, 16.16], [-3.14, 2.55, 16.19], [-3.14, 0.0, 18.02], [-3.14, 1.96, 18.05], [-1.57, 2.54, 18.92], [-1.57, 4.43, 18.96], [-1.57, 1.89, 20.68], [-1.57, 0.0, 20.72], [-3.14, 4.51, 21.59], [-3.14, 2.55, 21.62], [-3.11, 0.0, 23.46], [-3.16, 1.97, 23.48], [-1.57, 2.55, 24.32], [-1.55, 4.43, 24.42], [-1.63, 1.85, 26.08], [-1.54, 5.07, 26.29], [-3.15, 4.53, 27.02], [-3.14, 2.72, 26.81], [-0.0, 0.17, 7.42], [-9.42, 1.96, 7.21], [-7.85, 2.53, 7.97], [-7.85, 4.42, 8.08], [-7.85, 1.89, 9.82], [-7.85, 0.01, 9.9], [-0.0, 4.5, 10.72], [-0.0, 2.53, 10.74], [0.0, 0.0, 12.58], [0.0, 1.96, 12.61], [-7.85, 2.54, 13.48], [-7.85, 4.43, 13.52], [-7.85, 1.89, 15.25], [-7.85, 0.0, 15.29], [0.0, 4.51, 16.16], [0.0, 2.55, 16.19], [0.0, 0.0, 18.02], [0.0, 1.96, 18.05], [-7.85, 2.54, 18.92], [-7.85, 4.43, 18.96], [-7.85, 1.89, 20.68], [-7.85, 0.0, 20.72], [0.0, 4.51, 21.59], [0.0, 2.55, 21.62], [-0.0, 5.08, 23.46], [-0.01, 1.95, 23.46], [-7.86, 2.54, 24.33], [-7.86, 4.43, 24.37], [-7.88, 1.86, 26.06], [-7.9, 5.07, 26.17], [-9.38, 4.42, 27.08], [-0.04, 2.52, 26.9], [-2.07, 1.18, 46.44], [-8.84, 1.76, 46.55], [-3.19, 0.63, 46.1], [-0.29, 0.88, 45.25], [-4.94, 3.33, 45.19], [-1.14, 4.22, 44.9], [-5.94, 1.74, 44.9], [-8.11, 0.16, 44.35], [-3.34, 2.74, 44.37], [-0.87, 1.81, 43.69], [-5.59, 4.36, 43.75], [-6.67, 0.86, 43.26], [-1.87, 3.44, 43.25], [-7.65, 2.49, 42.9], [-2.89, 5.05, 42.9], [-0.34, 4.12, 42.31], [-5.09, 1.53, 42.37], [-7.27, 5.01, 41.72], [-2.61, 2.5, 41.76], [-8.29, 3.39, 41.26], [-3.59, 0.85, 41.28], [-9.31, 1.78, 40.92], [-4.58, 4.32, 40.9], [-6.74, 2.71, 40.34], [-2.03, 0.17, 40.34], [-8.93, 4.33, 39.73], [-4.22, 1.79, 39.73], [-5.26, 3.4, 39.33], [-0.55, 0.85, 39.33], [-6.3, 5.01, 38.93], [-1.59, 2.47, 38.93], [-8.5, 1.55, 38.32], [-3.79, 4.09, 38.32], [-5.97, 2.46, 37.81], [-1.26, 5.01, 37.81], [-6.95, 0.85, 37.38], [-2.24, 3.4, 37.38], [-7.93, 4.33, 36.95], [-3.22, 1.78, 36.95], [-5.4, 0.17, 36.45], [-0.68, 2.71, 36.45], [-7.59, 1.79, 35.83], [-2.88, 4.33, 35.83], [-3.92, 0.85, 35.43], [-8.63, 3.4, 35.43], [-4.96, 2.47, 35.03], [-0.25, 5.01, 35.03], [-7.16, 4.09, 34.42], [-2.45, 1.55, 34.42], [-4.59, 5.02, 33.86], [-9.33, 2.47, 33.87], [-5.59, 3.41, 33.47], [-0.9, 0.85, 33.49], [-6.59, 1.78, 33.07], [-1.88, 4.31, 33.02], [-4.08, 2.71, 32.42], [-8.82, 0.16, 32.5], [-6.29, 4.33, 31.88], [-1.55, 1.73, 31.86], [-2.51, 3.36, 31.48], [-7.32, 0.88, 31.55], [-3.58, 4.94, 31.06], [-8.34, 2.51, 31.16], [-5.76, 1.5, 30.52], [-1.09, 4.09, 30.36], [-3.26, 2.45, 29.82], [-8.07, 0.08, 29.95], [-4.27, 0.8, 29.58], [-8.81, 3.43, 29.54], [-6.24, 0.42, 27.99], [-0.35, 2.06, 28.68], [-7.15, 2.94, 28.8]], "relaxed_positions_A": [[-6.28, 0.17, 7.42], [-6.28, 1.96, 7.21], [-4.71, 2.53, 7.97], [-4.71, 4.42, 8.08], [-4.71, 1.89, 9.82], [-4.71, 0.01, 9.9], [-6.28, 4.5, 10.72], [-6.28, 2.53, 10.74], [-6.28, 0.0, 12.58], [-6.28, 1.96, 12.61], [-4.71, 2.54, 13.48], [-4.71, 4.43, 13.52], [-4.71, 1.89, 15.25], [-4.71, 0.0, 15.29], [-6.28, 4.51, 16.16], [-6.28, 2.55, 16.19], [-6.28, 0.0, 18.02], [-6.28, 1.96, 18.05], [-4.71, 2.54, 18.92], [-4.71, 4.43, 18.96], [-4.71, 1.89, 20.68], [-4.71, 0.0, 20.72], [-6.28, 4.51, 21.59], [-6.28, 2.55, 21.62], [-6.28, -0.0, 23.46], [-6.28, 1.96, 23.48], [-4.72, 2.56, 24.35], [-4.69, 4.45, 24.35], [-4.74, 1.93, 26.17], [-4.62, 0.03, 26.11], [-6.19, 4.53, 26.87], [-6.4, 2.52, 27.13], [-3.14, 0.17, 7.42], [-3.14, 1.96, 7.21], [-1.57, 2.53, 7.97], [-1.57, 4.42, 8.08], [-1.57, 1.89, 9.82], [-1.57, 0.01, 9.9], [-3.14, 4.5, 10.72], [-3.14, 2.53, 10.74], [-3.14, 0.0, 12.58], [-3.14, 1.96, 12.61], [-1.57, 2.54, 13.48], [-1.57, 4.43, 13.52], [-1.57, 1.89, 15.25], [-1.57, 0.0, 15.29], [-3.14, 4.51, 16.16], [-3.14, 2.55, 16.19], [-3.14, 0.0, 18.02], [-3.14, 1.96, 18.05], [-1.57, 2.54, 18.92], [-1.57, 4.43, 18.96], [-1.57, 1.89, 20.68], [-1.57, 0.0, 20.72], [-3.14, 4.51, 21.59], [-3.14, 2.55, 21.62], [-3.1, -0.01, 23.46], [-3.15, 1.96, 23.48], [-1.58, 2.53, 24.32], [-1.54, 4.42, 24.45], [-1.64, 1.83, 26.08], [-1.54, 5.04, 26.31], [-3.15, 4.52, 27.05], [-3.14, 2.69, 26.88], [-0.0, 0.17, 7.42], [-9.42, 1.96, 7.21], [-7.85, 2.53, 7.97], [-7.85, 4.42, 8.08], [-7.85, 1.89, 9.82], [-7.85, 0.01, 9.9], [-0.0, 4.5, 10.72], [-0.0, 2.53, 10.74], [0.0, 0.0, 12.58], [0.0, 1.96, 12.61], [-7.85, 2.54, 13.48], [-7.85, 4.43, 13.52], [-7.85, 1.89, 15.25], [-7.85, 0.0, 15.29], [0.0, 4.51, 16.16], [0.0, 2.55, 16.19], [0.0, 0.0, 18.02], [0.0, 1.96, 18.05], [-7.85, 2.54, 18.92], [-7.85, 4.43, 18.96], [-7.85, 1.89, 20.68], [-7.85, 0.0, 20.72], [0.0, 4.51, 21.59], [0.0, 2.55, 21.62], [0.0, 5.07, 23.47], [-0.0, 1.94, 23.47], [-7.85, 2.52, 24.33], [-7.85, 4.41, 24.4], [-7.87, 1.83, 26.06], [-7.87, 5.06, 26.19], [-9.36, 4.39, 27.15], [-0.04, 2.47, 26.88], [-2.12, 1.24, 46.29], [-8.89, 1.82, 46.4], [-3.24, 0.69, 45.95], [-0.34, 0.94, 45.1], [-4.98, 3.39, 45.04], [-1.19, 4.28, 44.75], [-5.99, 1.8, 44.76], [-8.16, 0.22, 44.21], [-3.39, 2.8, 44.23], [-0.92, 1.87, 43.54], [-5.64, 4.42, 43.61], [-6.72, 0.92, 43.11], [-1.92, 3.5, 43.1], [-7.7, 2.55, 42.75], [-2.94, 5.11, 42.75], [-0.39, 4.18, 42.17], [-5.14, 1.59, 42.22], [-7.31, 5.07, 41.57], [-2.66, 2.55, 41.61], [-8.34, 3.45, 41.12], [-3.63, 0.91, 41.13], [-9.35, 1.84, 40.77], [-4.63, 4.38, 40.76], [-6.79, 2.77, 40.19], [-2.08, 0.23, 40.19], [-8.98, 4.39, 39.58], [-4.27, 1.85, 39.58], [-5.31, 3.46, 39.18], [-0.6, 0.91, 39.18], [-6.35, 5.07, 38.78], [-1.64, 2.52, 38.78], [-8.55, 1.61, 38.17], [-3.84, 4.15, 38.17], [-6.02, 2.52, 37.67], [-1.31, 5.07, 37.67], [-7.0, 0.91, 37.24], [-2.29, 3.46, 37.24], [-7.98, 4.39, 36.81], [-3.27, 1.84, 36.81], [-5.44, 0.23, 36.3], [-0.73, 2.77, 36.3], [-7.64, 1.85, 35.69], [-2.92, 4.39, 35.69], [-3.97, 0.91, 35.29], [-8.68, 3.46, 35.29], [-5.01, 2.52, 34.88], [-0.29, 5.07, 34.88], [-7.21, 4.15, 34.27], [-2.49, 1.61, 34.27], [-4.64, 5.07, 33.75], [-9.38, 2.52, 33.76], [-5.64, 3.47, 33.32], [-0.95, 0.91, 33.34], [-6.63, 1.85, 32.93], [-1.93, 4.4, 32.86], [-4.12, 2.81, 32.32], [-8.85, 0.25, 32.38], [-6.34, 4.41, 31.78], [-1.61, 1.82, 31.76], [-2.56, 3.43, 31.31], [-7.36, 0.97, 31.4], [-3.65, 4.98, 30.87], [-8.39, 2.58, 31.05], [-5.77, 1.53, 30.43], [-1.11, 4.16, 30.26], [-3.29, 2.51, 29.74], [-8.1, 0.12, 29.85], [-4.34, 0.84, 29.39], [-8.86, 3.5, 29.42], [-6.14, 0.29, 28.08], [-0.41, 2.08, 28.66], [-7.23, 2.88, 28.75]], "largest_force_eV_per_A": 0.038}, "notes_on_the_results": {"warnings": ["The slab of TeO₃ carries a field, by which its levels are put 0.32 eV higher at the interface than in its middle. The values are less sure for that.", "Alone, the slab of TeO₃ has states deep in its gap, as a face that isn't fully reconstructed does. Its bare levels, the dipole and the work may therefore be far from a real surface's, and so may the line-up where the crystals hardly bond.", "The joined cell has next to no gap in r²SCAN, so the offsets depend on how the states there are filled.", "The joined cell has rearranged, moving an atom of O in TeO₃ by 1.6 Å, and another search could end elsewhere.", "Alone, the slab of TeO₃ has rearranged, moving an atom of O by 2.0 Å. Its bare levels are that slab's, and the work is measured against it."]}, "run_times": ["structure search with the learned potential PET-MAD and D3 (168 atoms): 506 s on 16 vCPUs (AMD EPYC).", "r²SCAN+rVV10 potentials and edges of a bulk crystal in our DFT code, 2 runs (8 atoms): 5 to 7 s each on 16 vCPUs (AMD EPYC, Intel Xeon).", "HSE06 band edges of a bulk crystal in our DFT code, 2 runs (8 atoms): 7 to 11 s each on 16 vCPUs (AMD EPYC).", "r²SCAN+rVV10 relaxation of a slab in our DFT code, 3 runs (72 to 168 atoms): 68 to 960 s each on 16 vCPUs (Intel Xeon).", "r²SCAN+rVV10 single point of a slab in our DFT code, 3 runs (72 to 168 atoms): 41 to 219 s each on 16 vCPUs (Intel Xeon)."]}